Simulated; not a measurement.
{"property": "ideal tensile strength", "host": "Co", "host_structure": "hcp", "load": "tension along [2 -1 -1 3]", "series": ["Ideal strengths of hcp Co", "The ideal strength of hcp crystals in tension along [2 -1 -1 3]"], "definition": "The crystal is stretched along [2 -1 -1 3], which is z, with its atoms and the other five stresses relaxed. The x axis is along [0 1 -1 0]. The ideal strength is the first peak of the true stress against the engineering strain, along a path that keeps the cell's periodicity and the symmetry that the load leaves. It is an upper bound for a crystal with no defects, and real ones usually fail far below it.", "method": "PBEsol, r²SCAN and RPBE each relaxed the crystal and followed its own path, in VASP 6.6.1 (a patched build), in a cell of 2 atoms with 17,496 k-points and Methfessel–Paxton smearing of 0.16 eV. All values are from plane waves to 600 eV and the PAW dataset Co_sv_GW. Stresses were corrected for the basis's Pulay stress. An optimiser of ours relaxed whatever the load's symmetry leaves free, until what was left should change the stress by about 1% or 0.02 GPa, though a point, even the peak, can be some 6% high where the crystal is about to give way. The highest point was then nudged, within that symmetry, and relaxed again more tightly. A fall of under 2% or 0.12 GPa isn't counted as a peak. The peak is the highest calculated point, so its strain can be off by half a step, and its stress can be about 2% low. The runs had collinear spin, from a ferromagnetic start. PBEsol's path was tested near its highest stress, and further back if it was unstable there. The test took the phonons by finite displacements (Phonopy), at the 8 wavevectors of a supercell of 16 atoms with 500 k-points, and long waves in every direction from the elastic constants under that stress. It misses instabilities at other wavevectors, and any that has healed by that strain. Wavevectors are in the conventional cell's reciprocal vectors. There is no spin–orbit coupling, zero-point motion or temperature.", "known_errors": "On the cases calculated so far, the main method missed its check against published measurements, most of them taken from abstracts or at second hand: the limit in tension should be at least the strength of the best whiskers, nanowires and sheets, and was 2.4 times that at the median of 31 axes. But it was over 10% below in 5, mostly fcc metals along [1 1 0], whose measurements are themselves doubtful. Over all, the order was right in 84% of the pairs whose measurements differ by over 30%. In a sample of cases, a finer k-mesh with less smearing moved most peaks by under 1%, but several metals' by up to 7%. Where a curve pauses, the mesh can also decide whether that pause counts as the first peak, and so change the value severalfold. Single points in a second code, our DFT code, on the same structures gave most peak stresses within 2%, and all over 1 GPa within 6%. A metal's first slope is less certain than its peak. r²SCAN overstates ferromagnetic metals' moments, so PBEsol is the main method here.", "doubts": ["r²SCAN wrongly puts hcp Co 33 meV an atom above fcc, and in it the basal planes gain about 4 meV an atom by pairing up, even with no load. Where the load's symmetry allows, its path falls into that form, so an early peak of its own is probably the functional's fault."], "peak_stress_GPa": {"PBEsol": 20.1, "r2SCAN": 12.1, "RPBE": 15.5}, "agreement": "The methods span 8 GPa, or 50% of their mean size.", "strain_at_the_peak_percent": {"PBEsol": 10.6, "r2SCAN": 7.0, "RPBE": 10.0}, "how_the_path_ends": {"PBEsol, r2SCAN and RPBE": "The stress passes through a smooth peak."}, "earlier_instability": "In PBEsol the path becomes unstable at very roughly 7.9% strain and 18.2 GPa, which is 90% of its highest stress, by a long elastic wave that runs along about (1, 0, 0) in x, y and z and moves the atoms along (0, -0.8, -0.6). The tests place it only between 17.7 and 19.1 GPa. Beyond that the crystal would leave this path. It may fail there, or turn into a less symmetric form that carries more, which wasn't followed.", "peak_stress_over_modulus_under_this_load_PBEsol": 0.062, "unstrained_crystal": {"space_group": "P6_3/mmc (194)", "conventional_cell_to_which_the_indices_refer": {"PBEsol": {"a_ang": 2.457, "c_ang": 3.969, "gamma": 120.0}, "r2SCAN": {"a_ang": 2.469, "c_ang": 4.014, "gamma": 120.0}, "RPBE": {"a_ang": 2.516, "c_ang": 4.071, "gamma": 120.0}}, "modulus_under_this_load_from_the_elastic_constants_PBEsol_GPa": 326, "the_same_from_a_parabola_through_the_path's_first_three_points_PBEsol_GPa": 339, "structure_PBEsol": {"cell_ang": [[0.0, -2.09, 1.294], [2.128, 1.045, -0.647], [0.0, 2.09, 3.374]], "atoms_ang": ["Co 1.419 0.522 0.844", "Co 0.709 0.522 3.178"]}}, "path_PBEsol": {"columns": ["strain_percent", "stress_GPa", "energy_meV_per_atom", "volume_change_percent", "strain_along_x_percent", "strain_along_y_percent", "the_Co–Co_bond_that_stretches_most_ang", "moment_muB_per_cell"], "rows": ["0.0 | -0.05 | 0.0 | 0.0 | 0.0 | 0.0 | 2.439 | 3.14", "1.0 | 3.19 | 1.0 | 0.4 | -0.2 | -0.3 | 2.46 | 3.15", "2.5 | 7.5 | 6.3 | 1.1 | -0.5 | -0.8 | 2.493 | 3.17", "5.0 | 13.6 | 23.2 | 2.3 | -0.9 | -1.7 | 2.55 | 3.2", "7.5 | 17.7 | 47.9 | 3.3 | -0.9 | -3.0 | 2.614 | 3.22", "8.8 | 19.1 | 62.3 | 3.8 | -0.8 | -3.8 | 2.648 | 3.24", "10.0 | 20.1 | 77.3 | 4.2 | -0.7 | -4.5 | 2.682 | 3.25", "10.6 | 20.1 | 85.2 | 4.3 | -0.6 | -5.1 | 2.701 | 3.25", "11.2 | 20.1 | 92.7 | 4.4 | -0.5 | -5.7 | 2.72 | 3.26", "11.9 | 19.7 | 100.1 | 4.5 | -0.3 | -6.3 | 2.74 | 3.26", "12.5 | 18.5 | 107.3 | 4.4 | 0.0 | -7.2 | 2.763 | 3.26"]}, "tests_of_stability_PBEsol": {"columns": ["strain_percent", "lowest_phonon", "stiffness_of_the_softest_long_wave_GPa"], "rows": ["7.5 | 1.92 THz at q = (0, 0, 0.5) | 29.5", "8.8 | 1.36 THz at q = (0, 0, 0.5) | -60.4", "10.0 | 0.26i THz at q = (0, 0, 0.5) | -1043.6"]}, "path_r2SCAN_strain_percent_and_stress_GPa": "0.0 -0.01; 1.0 2.54; 2.5 6.08; 5.0 10.3; 6.2 11.7; 7.0 12.1; 7.5 11.8; 7.8 11.1; 8.1 10.4; 8.8 9.84; 10.0 9.07", "path_RPBE_strain_percent_and_stress_GPa": "0.0 0.02; 1.0 2.52; 2.5 6.01; 5.0 10.7; 7.5 14.0; 8.8 15.0; 10.0 15.5; 11.2 15.2; 12.5 12.6", "at_the_highest_stress_PBEsol": {"space_group": "C2/c (15)", "stresses_xx_yy_zz_yz_xz_xy_GPa_tension_positive": [-0.01, -0.01, 20.1, 0.02, 0.0, 0.0], "bonds_in_the_cell_with_their_lengths_unstrained_and_here_ang": ["2 Co–Co: 2.44 to 2.70", "2 Co–Co: 2.44 to 2.48", "2 Co–Co: 2.46 to 2.46", "4 Co–Co: 2.46 to 2.45", "2 Co–Co: 2.44 to 2.41"], "structure": {"cell_ang": [[0.0, -1.982, 1.464], [2.115, 0.991, -0.732], [0.0, 1.982, 3.701]], "atoms_ang": ["Co 1.454 0.496 0.925", "Co 0.661 0.496 3.507"]}}, "run_times": ["PBEsol relaxation of the crystal, in VASP (2 atoms): 621 s on 16 vCPUs (AMD EPYC).", "PBEsol relaxations along the path, in VASP, 10 runs (2 atoms): 1,257 to 8,434 s each on 16 vCPUs (AMD EPYC).", "PBEsol phonons and stiffness of the unstrained crystal, in VASP (36 atoms): 15,939 s on 32 vCPUs (Intel Xeon).", "PBEsol phonons and stiffness of the strained crystal, in VASP, 3 runs (16 atoms): 9,991 to 18,254 s each on 32 vCPUs (AMD EPYC, Intel Xeon).", "r²SCAN relaxation of the crystal, in VASP (2 atoms): 538 s on 16 vCPUs (AMD EPYC).", "r²SCAN relaxations along the path, in VASP, 11 runs (2 atoms): 2,719 to 9,062 s each on 16 vCPUs (AMD EPYC, Intel Xeon).", "RPBE relaxation of the crystal, in VASP (2 atoms): 219 s on 16 vCPUs (AMD EPYC).", "RPBE relaxations along the path, in VASP, 8 runs (2 atoms): 1,604 to 4,122 s each on 16 vCPUs (AMD EPYC, Intel Xeon)."]}